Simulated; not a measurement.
{"formula": "SnSb4Se7", "space_group": "P2_1/m", "property": "effective masses", "method": {"name": "r²SCAN+rVV10 without spin–orbit coupling or phonons, as the bare bands' conductivity masses, averaged over each edge's carriers at 300 K", "program": "The DFT code and BoltzTraP2 26.3.1", "known_error": "In our tests against HSE06 with spin–orbit coupling, r²SCAN's mean masses were 8% off for the electrons of 12 semiconductors and 13% off for the holes of nine, which were mostly too light."}, "notes": ["A carrier's mass is the harmonic mean over directions.", "The distance to the next band is the least at one k-point, among the states within 0.1 eV of the edge.", "Spin–orbit coupling on its heavy atoms can change the masses markedly.", "Coordinates of k are in the reciprocal axes of the conventional cell."], "caution": "The crystal's structure or ground state is in some doubt; see the notes after the results.", "values": {"electron_mass_mₑ": 0.3, "electron_masses_by_direction_mₑ": {"along b": 0.14, "at 21° from [10−1]": 0.47, "at 7° from [101]": 1.2}, "electron_density_of_states_mass_mₑ": 0.4, "effective_density_of_conduction_states_at_300_K_per_cm3": 6.3e+18, "conduction_bottom_at": "zone-boundary point k = (0.5, 0, 0)", "distance_to_the_next_conduction_band_eV": 0.18, "hole_mass_mₑ": 0.41, "hole_masses_by_direction_mₑ": {"at 12° from the normal to the bc plane": 0.29, "along b": 0.37, "at 12° from c": 0.77}, "hole_density_of_states_mass_mₑ": 0.41, "effective_density_of_valence_states_at_300_K_per_cm3": 6.5e+18, "valence_top_at": "Γ", "distance_to_the_next_valence_band_eV": 0.4}, "structure": {"cell": {"a": 11.651, "b": 4.019, "c": 14.764, "beta": 104.55}, "sites": [["Sn", "2e", 0.1232, 0.25, 0.2809], ["Sb", "2e", 0.4238, 0.25, 0.8779], ["Sb", "2e", 0.5526, 0.25, 0.617], ["Sb", "2e", 0.8341, 0.25, 0.0248], ["Sb", "2e", 0.8455, 0.25, 0.4612], ["Se", "2e", 0.0241, 0.25, 0.8939], ["Se", "2e", 0.0171, 0.25, 0.6143], ["Se", "2e", 0.2689, 0.25, 0.4605], ["Se", "2e", 0.3869, 0.25, 0.0442], ["Se", "2e", 0.5568, 0.25, 0.3204], ["Se", "2e", 0.7278, 0.25, 0.7643], ["Se", "2e", 0.7485, 0.25, 0.1761]], "relaxed_in": "r²SCAN+rVV10", "starting_structure": "a guess, made by putting other elements into another crystal's structure, and relaxing or resizing it with learned potentials"}, "ground_state": {"method": "r²SCAN+rVV10", "program": "dft", "energy_above_hull_meV_per_atom": 8, "magnetic_order": "none"}, "notes_on_the_results": {"notes": ["The remaining notes are on the crystal's structure and ground state.", "In r²SCAN+rVV10, a gap as narrow as this crystal's is often half the real one, or less."]}, "run_times": {"this_property": ["r²SCAN+rVV10 single point with band energies, 6 runs (24 atoms, 42 k-points): from 34 s (bands at 28 k-points) to 4.2 min (bands at 320 k-points) on 16 vCPUs, summing to 12 min.", "BoltzTraP2, band interpolation and Boltzmann transport (24 atoms, 4 bands, 601 irreducible k-points): 9 s on 4 vCPUs (Intel Xeon).", "Together these used 3.1 vCPU-hours."]}}